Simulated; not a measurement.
{"series": "Diffusion of Ta in place of Ti, with one Ti vacancy, along grain boundaries of TiSi2 (C54)", "what_changes": "the boundary", "about": "These values are gathered from the members' own records, and the series may have further members that aren't given here. A pair of members is compared in the methods that have both. The methods disagree on it if two put it in opposite orders, each by more than any stated margin, and it's otherwise too close to tell if one is within that margin. Signs are counted likewise. A percentage is null where the mean size is within the margin. Agreement between methods doesn't show that they're right.", "quantities": [{"quantity": "migration barrier in the easiest direction, in eV", "methods_and_checks": ["r²SCAN forms and saddles in the DFT code, from a learned potential's search, with the other methods as single points on those structures, scaled to their own lattices. They're at 0 K, with one defect in a small periodic cell. Each migration barrier counts from the lowest state in its own cell, so a boundary that binds the mover can have a higher one than the crystal and still carry more. A migration barrier leaves out the cost of forming the defect. Antisites weren't sought beside a guest, while one of the host's own defects stands for any small group that was found with that atom less or more. Too few measurements could be compared to pass or fail our migration barriers in conducting compounds. The mean error of r²SCAN was 1.56 eV for 3 loosely measured activation energies of guests in films of TiN (205% of their size, with all of ours too high). Such measurements disagree widely, and a film may have open gaps between its grains."], "members": [{"member": "(011) twin boundary", "r²SCAN": 4.23, "PBEsol": 4.23, "RPBE": 3.94}, {"member": "(131) twin boundary", "note": "For Ta in place of Ti, with one Ti vacancy, at the boundary: in this narrow cell it can travel through its periodic image, by a closed row of displaced atoms or by leaving a part of itself behind, which is no lone defect's route. Such forms, and the hops whose proposed paths do so, were set aside. At the boundary a lone Ti vacancy's lowest route passes through antisites in r²SCAN. Those weren't sought systematically beside the guest, so the guest's barrier may be too high, and its values don't compare with that vacancy's.", "r²SCAN": 4.56, "PBEsol": 4.47, "RPBE": 4.14}, {"member": "(113) twin boundary", "note": "For Ta in place of Ti, with one Ti vacancy, at the boundary: in this narrow cell it can travel through its periodic image, by a closed row of displaced atoms or by leaving a part of itself behind, which is no lone defect's route. Such forms, and the hops whose proposed paths do so, were set aside. At the boundary a lone Ti vacancy's lowest route passes through antisites in r²SCAN. Those weren't sought systematically beside the guest, so the guest's barrier may be too high, and its values don't compare with that vacancy's.", "r²SCAN": 3.13, "PBEsol": 3.47, "RPBE": 3.0}], "agreement": {"margin": 0.05, "all methods": {"on_each_member's_sign": {"agree": 3, "disagree": 0}, "on_each_pair's_order": {"agree": 3, "disagree": 0}}, "PBEsol against r²SCAN": {"on_each_member's_sign": {"agree": 3, "disagree": 0}, "on_each_pair's_order": {"agree": 3, "disagree": 0}, "mean_difference": 0.0833, "mean_absolute_difference_as_percent_of_the_mean_size": 3.6, "mean_absolute_difference_in_changes_between_members_as_percent_of_their_mean_size": 30.1}, "RPBE against r²SCAN": {"on_each_member's_sign": {"agree": 3, "disagree": 0}, "on_each_pair's_order": {"agree": 3, "disagree": 0}, "mean_difference": -0.28, "mean_absolute_difference_as_percent_of_the_mean_size": 7.0, "mean_absolute_difference_in_changes_between_members_as_percent_of_their_mean_size": 20.3}}}, {"quantity": "segregation energy of the lowest state, in eV (negative where it's bound)", "methods_and_checks": ["r²SCAN forms and saddles in the DFT code, from a learned potential's search, with the other methods as single points on those structures, scaled to their own lattices. They're at 0 K, with one defect in a small periodic cell. Each migration barrier counts from the lowest state in its own cell, so a boundary that binds the mover can have a higher one than the crystal and still carry more. A migration barrier leaves out the cost of forming the defect. Antisites weren't sought beside a guest, while one of the host's own defects stands for any small group that was found with that atom less or more. Too few measurements could be compared to pass or fail our migration barriers in conducting compounds. The mean error of r²SCAN was 1.56 eV for 3 loosely measured activation energies of guests in films of TiN (205% of their size, with all of ours too high). Such measurements disagree widely, and a film may have open gaps between its grains. "], "members": [{"member": "(011) twin boundary", "r²SCAN": -0.39, "PBEsol": -0.28, "RPBE": -0.31}, {"member": "(131) twin boundary", "note": "For Ta in place of Ti, with one Ti vacancy, at the boundary: in this narrow cell it can travel through its periodic image, by a closed row of displaced atoms or by leaving a part of itself behind, which is no lone defect's route. Such forms, and the hops whose proposed paths do so, were set aside. At the boundary a lone Ti vacancy's lowest route passes through antisites in r²SCAN. Those weren't sought systematically beside the guest, so the guest's barrier may be too high, and its values don't compare with that vacancy's.", "r²SCAN": -1.14, "PBEsol": -1.08, "RPBE": -1.04}, {"member": "(113) twin boundary", "note": "For Ta in place of Ti, with one Ti vacancy, at the boundary: in this narrow cell it can travel through its periodic image, by a closed row of displaced atoms or by leaving a part of itself behind, which is no lone defect's route. Such forms, and the hops whose proposed paths do so, were set aside. At the boundary a lone Ti vacancy's lowest route passes through antisites in r²SCAN. Those weren't sought systematically beside the guest, so the guest's barrier may be too high, and its values don't compare with that vacancy's.", "r²SCAN": -1.53, "PBEsol": -1.54, "RPBE": -1.37}], "agreement": {"margin": 0.05, "all methods": {"on_each_member's_sign": {"agree": 3, "disagree": 0}, "on_each_pair's_order": {"agree": 3, "disagree": 0}}, "PBEsol against r²SCAN": {"on_each_member's_sign": {"agree": 3, "disagree": 0}, "on_each_pair's_order": {"agree": 3, "disagree": 0}, "mean_difference": 0.0533, "mean_absolute_difference_as_percent_of_the_mean_size": 5.9, "mean_absolute_difference_in_changes_between_members_as_percent_of_their_mean_size": 10.5}, "RPBE against r²SCAN": {"on_each_member's_sign": {"agree": 3, "disagree": 0}, "on_each_pair's_order": {"agree": 3, "disagree": 0}, "mean_difference": 0.113, "mean_absolute_difference_as_percent_of_the_mean_size": 11.1, "mean_absolute_difference_in_changes_between_members_as_percent_of_their_mean_size": 7.0}}}, {"quantity": "migration barrier in the easiest direction less the perfect crystal's, in eV", "methods_and_checks": ["r²SCAN forms and saddles in the DFT code, from a learned potential's search, with the other methods as single points on those structures, scaled to their own lattices. They're at 0 K, with one defect in a small periodic cell. Each migration barrier counts from the lowest state in its own cell, so a boundary that binds the mover can have a higher one than the crystal and still carry more. A migration barrier leaves out the cost of forming the defect. Antisites weren't sought beside a guest, while one of the host's own defects stands for any small group that was found with that atom less or more. Too few measurements could be compared to pass or fail our migration barriers in conducting compounds. The mean error of r²SCAN was 1.56 eV for 3 loosely measured activation energies of guests in films of TiN (205% of their size, with all of ours too high). Such measurements disagree widely, and a film may have open gaps between its grains."], "members": [{"member": "(011) twin boundary", "r²SCAN": -0.85, "PBEsol": -0.75, "RPBE": -0.77}, {"member": "(131) twin boundary", "note": "For Ta in place of Ti, with one Ti vacancy, at the boundary: in this narrow cell it can travel through its periodic image, by a closed row of displaced atoms or by leaving a part of itself behind, which is no lone defect's route. Such forms, and the hops whose proposed paths do so, were set aside. At the boundary a lone Ti vacancy's lowest route passes through antisites in r²SCAN. Those weren't sought systematically beside the guest, so the guest's barrier may be too high, and its values don't compare with that vacancy's.", "r²SCAN": -0.52, "PBEsol": -0.51, "RPBE": -0.57}, {"member": "(113) twin boundary", "note": "For Ta in place of Ti, with one Ti vacancy, at the boundary: in this narrow cell it can travel through its periodic image, by a closed row of displaced atoms or by leaving a part of itself behind, which is no lone defect's route. Such forms, and the hops whose proposed paths do so, were set aside. At the boundary a lone Ti vacancy's lowest route passes through antisites in r²SCAN. Those weren't sought systematically beside the guest, so the guest's barrier may be too high, and its values don't compare with that vacancy's.", "r²SCAN": -1.95, "PBEsol": -1.51, "RPBE": -1.71}], "agreement": {"margin": 0.05, "all methods": {"on_each_member's_sign": {"agree": 3, "disagree": 0}, "on_each_pair's_order": {"agree": 3, "disagree": 0}}, "PBEsol against r²SCAN": {"on_each_member's_sign": {"agree": 3, "disagree": 0}, "on_each_pair's_order": {"agree": 3, "disagree": 0}, "mean_difference": 0.183, "mean_absolute_difference_as_percent_of_the_mean_size": 16.6, "mean_absolute_difference_in_changes_between_members_as_percent_of_their_mean_size": 30.1}, "RPBE against r²SCAN": {"on_each_member's_sign": {"agree": 3, "disagree": 0}, "on_each_pair's_order": {"agree": 3, "disagree": 0}, "mean_difference": 0.09, "mean_absolute_difference_as_percent_of_the_mean_size": 11.1, "mean_absolute_difference_in_changes_between_members_as_percent_of_their_mean_size": 20.3}}}, {"quantity": "activation energy of that mover's dilute flux in the easiest direction less the perfect crystal's, in eV (with the segregation energy counted)", "methods_and_checks": ["r²SCAN forms and saddles in the DFT code, from a learned potential's search, with the other methods as single points on those structures, scaled to their own lattices. They're at 0 K, with one defect in a small periodic cell. Each migration barrier counts from the lowest state in its own cell, so a boundary that binds the mover can have a higher one than the crystal and still carry more. A migration barrier leaves out the cost of forming the defect. Antisites weren't sought beside a guest, while one of the host's own defects stands for any small group that was found with that atom less or more. Too few measurements could be compared to pass or fail our migration barriers in conducting compounds. The mean error of r²SCAN was 1.56 eV for 3 loosely measured activation energies of guests in films of TiN (205% of their size, with all of ours too high). Such measurements disagree widely, and a film may have open gaps between its grains. "], "members": [{"member": "(011) twin boundary", "r²SCAN": -1.24, "PBEsol": -1.03, "RPBE": -1.08}, {"member": "(131) twin boundary", "note": "For Ta in place of Ti, with one Ti vacancy, at the boundary: in this narrow cell it can travel through its periodic image, by a closed row of displaced atoms or by leaving a part of itself behind, which is no lone defect's route. Such forms, and the hops whose proposed paths do so, were set aside. At the boundary a lone Ti vacancy's lowest route passes through antisites in r²SCAN. Those weren't sought systematically beside the guest, so the guest's barrier may be too high, and its values don't compare with that vacancy's.", "r²SCAN": -1.66, "PBEsol": -1.6, "RPBE": -1.61}, {"member": "(113) twin boundary", "note": "For Ta in place of Ti, with one Ti vacancy, at the boundary: in this narrow cell it can travel through its periodic image, by a closed row of displaced atoms or by leaving a part of itself behind, which is no lone defect's route. Such forms, and the hops whose proposed paths do so, were set aside. At the boundary a lone Ti vacancy's lowest route passes through antisites in r²SCAN. Those weren't sought systematically beside the guest, so the guest's barrier may be too high, and its values don't compare with that vacancy's.", "r²SCAN": -3.48, "PBEsol": -3.05, "RPBE": -3.08}], "agreement": {"margin": 0.05, "all methods": {"on_each_member's_sign": {"agree": 3, "disagree": 0}, "on_each_pair's_order": {"agree": 3, "disagree": 0}}, "PBEsol against r²SCAN": {"on_each_member's_sign": {"agree": 3, "disagree": 0}, "on_each_pair's_order": {"agree": 3, "disagree": 0}, "mean_difference": 0.233, "mean_absolute_difference_as_percent_of_the_mean_size": 11.0, "mean_absolute_difference_in_changes_between_members_as_percent_of_their_mean_size": 16.5}, "RPBE against r²SCAN": {"on_each_member's_sign": {"agree": 3, "disagree": 0}, "on_each_pair's_order": {"agree": 3, "disagree": 0}, "mean_difference": 0.203, "mean_absolute_difference_as_percent_of_the_mean_size": 9.6, "mean_absolute_difference_in_changes_between_members_as_percent_of_their_mean_size": 15.6}}}]}